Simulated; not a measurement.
{"material": "P6₃/m Si₃N₄(10-10) on C2/m As₂Te₃(001)", "family": "junctions of semiconductors and insulators", "design": {"substrate": "As2Te3", "film": "Si3N4", "fit": 1}, "method": "One abrupt interface between two stoichiometric slabs in vacuum, at 0 K, with the film strained to the substrate. Indices are on the axes of each space group's standard setting. Each crystal was relaxed beforehand in r²SCAN+rVV10 in VASP. The learned potential PET-MAD ranked its faces and endings, and with D3 chose the arrangement, and but for magnetic metals and some other magnets set the film's thinning and inner displacements and each slab's far face, which DFT holds as they are. r²SCAN+rVV10 in our DFT code (PAW, 480 eV, dipole correction) relaxed up to 6 Å on each side of the interface, and the same atoms of each slab alone, for up to three pairs of endings. The values are those of the pair with the highest work of separation less the cost of its two cuts, which is the potential's less what the bare slabs gain in DFT. Band edges are those of the unstrained bulk crystals in HSE06, plus any spin–orbit shift from r²SCAN in VASP, lined up by the atoms' potentials in each slab's middle, and followed to the interface along any field there.", "check_against_measurements": {"summary": "The valence offsets were compared with published measurements on 103 pairs, whatever face was measured, and the conduction offsets on 40, many of them derived from measured gaps. They were 0.91 and 0.93 eV off (root mean square). Half of the valence offsets were within 0.38 eV, but 19 missed by over 1 eV, and the worst by 3.9 eV. Sorted afterwards, those with a face that is said to be made neutral by a partly filled plane, or with a warning of a field, did no better than predicting no change, and those with a gap of over 6 eV were about 1.2 eV off. The work and the dipole are unchecked. About a fifth of the library was added after this comparison: most of its magnets, ordered alloys and semimetals, every crystal of over 24 atoms, and those with Pr, Nd or a noble gas.", "properties": {"valence offset": {"bar": "missed, with a mean error in a change of 0.92 eV, against a bar of 0.35 and 1.76 for predicting no change", "least_change_taken_as_resolved": "0.95 eV"}, "conduction offset": {"bar": "missed, with a mean error in a change of 0.70 eV, against a bar of 0.35 and 1.42 for predicting no change", "least_change_taken_as_resolved": "0.95 eV"}}}, "known_limit": "Our DFT code often warns that a k-mesh, which is shifted off Γ, lacks the crystal's symmetry. For 107 bulk crystals with that warning, the HSE06 gaps were within 0.1 eV of VASP's. Its effect on the slabs is untested.", "warnings": ["Spin–orbit coupling may close or invert As₂Te₃'s gap, which these edges don't allow for, so they may be out by a few tenths of an eV.", "Nothing tests how far the two crystals would react in time, or whether this interface could be grown. Other faces, endings or oxygen contents can give very different values."], "substrate": {"formula": "As2Te3", "space_group": "C2/m", "lattice_lengths_A": [14.653, 4.022, 10.022], "face": "(001)", "cells_in_the_ending": 1, "outer_planes_before_relaxing": "As, Te at 1.0 Å, Te at 1.5 Å, As at 3.0 Å", "on_the_relaxed_bare_face": "each element's outermost atom lies at a depth of 0.0 Å for As and 0.8 Å for Te", "hse06_gap_eV": 0.67, "r2scan_rvv10_gap_without_spin_orbit_coupling_eV": 0.57, "spin_orbit_coupling_included": true, "bare_ionisation_energy_eV": 4.89, "bare_electron_affinity_eV": 4.23}, "film": {"formula": "Si3N4", "space_group": "P6_3/m", "lattice_lengths_A": [7.597, 7.597, 2.903], "face": "(10-10)", "cells_in_the_ending": 1, "outer_planes_before_relaxing": "Si, N₃ at 0.6 Å, Si at 1.1 Å, Si at 1.5 Å", "on_the_relaxed_bare_face": "each element's outermost atom lies at a depth of 0.0 Å for N and 0.5 Å for Si", "note": "The lattice lengths are the unstrained crystal's, and the bare levels the strained film's.", "hse06_gap_eV": 5.79, "r2scan_rvv10_gap_without_spin_orbit_coupling_eV": 4.97, "spin_orbit_coupling_included": false, "bare_ionisation_energy_eV": 8.42, "bare_electron_affinity_eV": 2.63}, "fit": "4 cells of Si₃N₄(10-10) on 3 of As₂Te₃(001), with [1-21-6] along [1-30], in 88.4 Å² and 258 atoms; the film is strained by +3.9% and −3.6% in the plane and +0.6% along its normal", "values": {"valence_offset_eV": -2.17, "conduction_offset_eV": 2.96, "work_of_separation_J_per_m2": 1.12, "shortest_distance_across_A": 1.91, "interface_dipole_eV": 1.35, "alignment": "straddling (type I), with the lower conduction edge in As₂Te₃ and the higher valence edge in As₂Te₃"}, "standard_errors": {}, "definitions": {"valence_offset_eV": "The film's valence edge less the substrate's.", "conduction_offset_eV": "The film's conduction edge less the substrate's.", "work_of_separation_J_per_m2": "The energy to part the interface into two relaxed slabs, with the film still strained.", "shortest_distance_across_A": "The shortest distance between an atom of the substrate and one of the film.", "interface_dipole_eV": "How far joining raises the film's levels against the substrate's, from where a common vacuum level puts them."}, "search": ["the learned potential PET-MAD, with D3's dispersion, relaxed 32 placings, and has a work of separation of 1.14 J/m² for this one", "As₂Te₃ ends, before relaxing and in one cell of its face, in As, Te at 1.0 Å, Te at 1.5 Å, As at 3.0 Å", "Si₃N₄ ends, before relaxing and in one cell of its face, in Si, N₃ at 0.6 Å, Si at 1.1 Å, Si at 1.5 Å"], "other_endings": [], "bonding": "shortest distance across 1.91 Å (N–As, the film's atom first); contacts within 1.17 times their covalent radii and 0.7 Å of both atoms' shortest: N–As 4.5 per nm² at 1.91–1.95 Å, Si–Te 4.5 per nm² at 2.51–2.62 Å", "structure": {"cell_A": [[-6.032, -7.327, 0.0], [6.032, -7.327, 0.0], [0.0, 0.0, 61.44]], "symbols": "As Te Te As Te Te As Te Te As As Te Te As Te Te As Te Te As As Te Te As Te Te As Te Te As As Te Te As Te Te As Te Te As As Te Te As Te Te As Te Te As As Te Te As Te Te As Te Te As As Te Te As Te Te As Te Te As As Te Te As Te Te As Te Te As As Te Te As Te Te As Te Te As Si N N N Si Si N N Si Si N N N Si Si N N N Si Si N N Si Si N N N Si Si N N N Si Si N N Si Si N N N Si Si N N N Si Si N N Si Si N N N Si Si N N N Si Si N N Si Si N N N Si Si N N N Si Si N N Si Si N N N Si Si N N N Si Si N N Si Si N N N Si Si N N N Si Si N N Si Si N N N Si Si N N N Si Si N N Si Si N N N Si Si N N N Si Si N N Si Si N N N Si Si N N N Si Si N N Si Si N N N Si Si N N N Si Si N N Si Si N N N Si", "substrate_atoms": 90, "positions_from_the_learned_potential_A": [[0.01, -0.35, 6.6], [-2.01, -5.22, 7.45], [4.04, -8.75, 8.04], [-0.0, -6.03, 9.41], [0.0, -3.52, 10.51], [-2.01, -7.03, 11.17], [-2.01, -4.5, 12.26], [4.02, -9.21, 13.72], [0.0, -5.41, 14.19], [0.0, -2.97, 15.22], [-2.01, -6.78, 16.48], [-2.01, -4.35, 17.5], [4.02, -7.87, 17.97], [0.0, -5.25, 19.43], [0.0, -2.72, 20.52], [-2.01, -6.23, 21.17], [-2.01, -3.69, 22.25], [4.02, -8.4, 23.71], [0.0, -4.6, 24.18], [0.0, -2.16, 25.21], [-2.01, -5.97, 26.46], [-2.01, -3.54, 27.49], [0.0, -7.06, 27.96], [0.0, -4.44, 29.42], [-0.05, -1.87, 30.53], [-1.96, -5.38, 31.22], [-1.96, -2.85, 32.15], [4.34, -6.96, 34.02], [-0.17, -4.41, 34.49], [0.09, -1.14, 35.21], [-2.0, -7.68, 6.6], [2.01, -5.22, 7.45], [-4.01, -8.75, 8.04], [4.02, -6.03, 9.41], [-2.01, -10.85, 10.51], [2.01, -7.03, 11.17], [2.01, -4.5, 12.26], [-4.02, -9.21, 13.72], [4.02, -5.41, 14.19], [-2.01, -10.3, 15.22], [2.01, -6.78, 16.48], [2.01, -4.35, 17.5], [-4.02, -7.87, 17.97], [4.02, -5.25, 19.43], [-2.01, -10.05, 20.52], [2.01, -6.23, 21.17], [2.01, -3.69, 22.25], [-4.02, -8.4, 23.71], [-2.01, -11.92, 24.18], [-2.01, -9.49, 25.21], [2.01, -5.97, 26.46], [2.01, -3.54, 27.49], [4.02, -7.06, 27.96], [-2.01, -11.77, 29.42], [-2.1, -9.18, 30.65], [2.05, -5.48, 31.03], [1.92, -2.61, 32.2], [-3.99, -7.52, 33.53], [-2.01, -10.57, 34.56], [-1.68, -8.1, 35.82], [2.03, -7.68, 6.6], [0.0, -12.55, 7.45], [0.01, -8.75, 8.04], [-4.03, -6.03, 9.41], [2.01, -10.85, 10.51], [-0.0, -14.36, 11.17], [-0.0, -11.83, 12.26], [-0.0, -9.21, 13.72], [-4.02, -5.41, 14.19], [2.01, -10.3, 15.22], [-0.0, -14.11, 16.48], [0.0, -11.68, 17.5], [0.0, -7.87, 17.97], [-4.02, -5.25, 19.43], [2.01, -10.05, 20.52], [0.0, -13.55, 21.17], [-0.0, -11.02, 22.25], [-0.0, -8.4, 23.71], [2.01, -11.92, 24.18], [2.01, -9.49, 25.21], [-0.0, -13.3, 26.46], [0.0, -10.87, 27.49], [-4.02, -7.06, 27.96], [2.01, -11.77, 29.42], [2.03, -9.29, 30.63], [-0.05, -12.78, 31.05], [0.16, -10.17, 32.6], [0.67, -7.7, 33.78], [1.85, -11.7, 34.14], [2.7, -8.6, 35.24], [2.83, -10.94, 54.29], [4.34, -7.54, 54.78], [-1.69, -3.05, 54.84], [2.83, -5.25, 54.01], [4.34, -6.18, 53.87], [4.34, -8.88, 53.91], [2.83, -9.47, 52.95], [4.34, -6.65, 52.18], [2.83, -6.72, 51.32], [2.83, -9.69, 51.16], [-1.7, -3.17, 50.75], [2.83, -5.41, 50.24], [2.83, -8.15, 50.38], [-1.69, -11.98, 49.83], [2.83, -7.88, 48.67], [-1.69, -4.44, 48.12], [4.34, -7.14, 48.17], [2.83, -9.42, 47.9], [-1.69, -2.86, 47.44], [4.34, -5.8, 47.08], [2.83, -5.86, 46.16], [-1.69, -3.01, 45.71], [2.83, -10.39, 44.79], [2.83, -6.01, 44.43], [4.34, -6.77, 43.97], [2.83, -9.06, 43.7], [2.83, -4.43, 43.76], [4.34, -8.31, 43.21], [-3.2, -4.22, 42.05], [4.34, -8.07, 41.49], [-1.69, -3.46, 41.58], [2.84, -5.72, 41.19], [4.34, -6.51, 40.74], [-1.69, -2.13, 40.49], [2.84, -9.53, 39.59], [4.34, -6.71, 38.98], [2.81, -6.83, 38.07], [2.82, -9.76, 37.89], [-1.69, -3.2, 37.44], [2.78, -5.5, 36.93], [2.77, -8.23, 37.1], [-1.72, -12.0, 36.63], [-0.19, -10.94, 54.29], [1.32, -7.54, 54.78], [1.32, -10.38, 54.84], [-0.19, -5.25, 54.01], [1.32, -6.18, 53.87], [1.32, -8.88, 53.91], [-0.19, -9.47, 52.95], [1.32, -6.65, 52.18], [-0.19, -6.72, 51.32], [-0.19, -9.69, 51.16], [1.32, -10.5, 50.75], [-0.19, -5.41, 50.24], [-0.18, -8.15, 50.38], [1.32, -4.65, 49.83], [-0.18, -7.88, 48.67], [1.32, -11.76, 48.12], [1.32, -7.14, 48.17], [-0.19, -9.42, 47.9], [1.32, -10.19, 47.44], [1.32, -5.8, 47.08], [-0.18, -5.86, 46.16], [1.32, -10.34, 45.71], [-0.19, -10.39, 44.79], [-0.19, -6.01, 44.43], [1.32, -6.77, 43.97], [-0.19, -9.06, 43.7], [-0.18, -4.43, 43.76], [1.32, -8.31, 43.21], [-0.18, -11.55, 42.05], [1.34, -8.08, 41.51], [1.33, -10.79, 41.59], [-0.18, -5.73, 41.21], [1.33, -6.53, 40.79], [1.34, -9.46, 40.52], [-0.17, -9.52, 39.64], [1.35, -6.81, 39.06], [-0.2, -6.92, 38.22], [-0.2, -9.81, 37.95], [1.32, -10.58, 37.5], [-0.18, -5.52, 37.26], [-0.31, -8.29, 37.18], [1.24, -4.73, 36.67], [-0.19, -3.61, 54.29], [-4.71, -7.54, 54.78], [1.32, -3.05, 54.84], [-0.19, -12.57, 54.01], [-4.71, -6.18, 53.87], [-4.71, -8.88, 53.91], [-0.19, -2.14, 52.95], [-4.71, -6.65, 52.18], [-0.19, -14.05, 51.32], [-0.19, -2.36, 51.16], [1.32, -3.17, 50.75], [-0.19, -12.74, 50.24], [-0.18, -0.83, 50.38], [1.32, -11.98, 49.83], [-0.18, -0.56, 48.67], [1.32, -4.44, 48.12], [-4.71, -7.14, 48.17], [-0.19, -2.09, 47.9], [1.32, -2.86, 47.44], [-4.71, -5.8, 47.08], [-0.18, -13.19, 46.16], [1.32, -3.01, 45.71], [-0.19, -3.07, 44.79], [-0.19, -13.33, 44.43], [-4.71, -6.77, 43.97], [-0.19, -1.73, 43.7], [-0.18, -11.76, 43.76], [-4.71, -8.31, 43.21], [-0.18, -4.22, 42.05], [-4.72, -8.06, 41.5], [1.32, -3.46, 41.59], [-0.19, -13.05, 41.18], [-4.71, -6.51, 40.76], [1.31, -2.13, 40.51], [-0.19, -2.19, 39.57], [-4.71, -6.7, 39.01], [-0.17, -14.11, 38.06], [-0.17, -2.4, 37.87], [1.33, -3.21, 37.47], [-0.18, -12.8, 36.92], [-0.13, -0.86, 37.09], [1.36, -12.02, 36.59], [2.83, -3.61, 54.29], [-1.7, -7.54, 54.78], [-1.69, -10.38, 54.84], [-3.2, -5.25, 54.01], [-1.69, -6.18, 53.87], [-1.69, -8.88, 53.91], [-3.2, -9.47, 52.95], [-1.7, -6.65, 52.18], [-3.2, -6.72, 51.32], [-3.2, -9.69, 51.16], [-1.7, -10.5, 50.75], [-3.2, -5.41, 50.24], [-3.2, -8.15, 50.38], [-1.69, -4.65, 49.83], [-3.2, -7.88, 48.67], [-1.69, -11.76, 48.12], [-1.69, -7.14, 48.17], [-3.2, -9.42, 47.9], [-1.69, -10.19, 47.44], [-1.69, -5.8, 47.08], [-3.2, -5.86, 46.16], [-1.69, -10.34, 45.71], [-3.2, -10.39, 44.79], [-3.2, -6.01, 44.43], [-1.69, -6.77, 43.97], [-3.2, -9.06, 43.7], [-3.2, -4.43, 43.76], [-1.69, -8.31, 43.21], [2.83, -4.22, 42.05], [-1.69, -8.08, 41.52], [-1.69, -10.79, 41.59], [-3.21, -5.73, 41.22], [-1.7, -6.52, 40.81], [-1.7, -9.46, 40.52], [-3.22, -9.52, 39.63], [-1.72, -6.75, 39.1], [-3.18, -6.85, 38.12], [-3.19, -9.77, 37.94], [-1.7, -10.66, 37.68], [-3.15, -5.5, 36.98], [-3.09, -8.26, 37.16], [-1.6, -4.73, 36.66]], "relaxed_positions_A": [[0.01, -0.35, 6.6], [-2.01, -5.22, 7.45], [4.04, -8.75, 8.04], [-0.0, -6.03, 9.41], [0.0, -3.52, 10.51], [-2.01, -7.03, 11.17], [-2.01, -4.5, 12.26], [4.02, -9.21, 13.72], [0.0, -5.41, 14.19], [0.0, -2.97, 15.22], [-2.01, -6.78, 16.48], [-2.01, -4.35, 17.5], [4.02, -7.87, 17.97], [0.0, -5.25, 19.43], [0.0, -2.72, 20.52], [-2.01, -6.23, 21.17], [-2.01, -3.69, 22.25], [4.02, -8.4, 23.71], [0.0, -4.6, 24.18], [0.0, -2.16, 25.21], [-2.01, -5.97, 26.46], [-2.01, -3.54, 27.49], [0.0, -7.06, 27.96], [0.0, -4.44, 29.42], [-0.03, -1.88, 30.5], [-1.98, -5.36, 31.22], [-1.97, -2.85, 32.11], [4.36, -6.81, 34.04], [-0.17, -4.43, 34.49], [0.02, -1.12, 35.19], [-2.0, -7.68, 6.6], [2.01, -5.22, 7.45], [-4.01, -8.75, 8.04], [4.02, -6.03, 9.41], [-2.01, -10.85, 10.51], [2.01, -7.03, 11.17], [2.01, -4.5, 12.26], [-4.02, -9.21, 13.72], [4.02, -5.41, 14.19], [-2.01, -10.3, 15.22], [2.01, -6.78, 16.48], [2.01, -4.35, 17.5], [-4.02, -7.87, 17.97], [4.02, -5.25, 19.43], [-2.01, -10.05, 20.52], [2.01, -6.23, 21.17], [2.01, -3.69, 22.25], [-4.02, -8.4, 23.71], [-2.01, -11.92, 24.18], [-2.01, -9.49, 25.21], [2.01, -5.97, 26.46], [2.01, -3.54, 27.49], [4.02, -7.06, 27.96], [-2.01, -11.77, 29.42], [-2.06, -9.19, 30.61], [2.04, -5.48, 31.03], [1.98, -2.63, 32.17], [-4.0, -7.56, 33.54], [-1.99, -10.54, 34.59], [-1.69, -8.07, 35.83], [2.03, -7.68, 6.6], [0.0, -12.55, 7.45], [0.01, -8.75, 8.04], [-4.03, -6.03, 9.41], [2.01, -10.85, 10.51], [-0.0, -14.36, 11.17], [0.0, -11.83, 12.26], [0.0, -9.21, 13.72], [-4.02, -5.41, 14.19], [2.01, -10.3, 15.22], [0.0, -14.11, 16.48], [0.0, -11.68, 17.5], [0.0, -7.87, 17.97], [-4.02, -5.25, 19.43], [2.01, -10.05, 20.52], [0.0, -13.55, 21.17], [0.0, -11.02, 22.25], [0.0, -8.4, 23.71], [2.01, -11.92, 24.18], [2.01, -9.49, 25.21], [0.0, -13.3, 26.46], [0.0, -10.87, 27.49], [-4.02, -7.06, 27.96], [2.01, -11.77, 29.42], [2.01, -9.28, 30.61], [-0.03, -12.8, 31.02], [0.2, -10.14, 32.58], [0.71, -7.72, 33.82], [1.85, -11.67, 34.14], [2.79, -8.55, 35.23], [2.83, -10.92, 54.32], [4.34, -7.52, 54.81], [-1.7, -3.03, 54.87], [2.83, -5.23, 54.04], [4.34, -6.17, 53.89], [4.34, -8.87, 53.94], [2.83, -9.45, 52.98], [4.34, -6.63, 52.2], [2.83, -6.71, 51.35], [2.83, -9.67, 51.19], [-1.7, -3.16, 50.78], [2.83, -5.39, 50.26], [2.83, -8.14, 50.41], [-1.7, -11.96, 49.86], [2.83, -7.87, 48.7], [-1.7, -4.42, 48.15], [4.34, -7.12, 48.2], [2.83, -9.4, 47.93], [-1.7, -2.85, 47.47], [4.34, -5.79, 47.11], [2.83, -5.85, 46.19], [-1.7, -3.0, 45.74], [2.83, -10.38, 44.82], [2.83, -5.99, 44.46], [4.34, -6.76, 44.0], [2.83, -9.04, 43.73], [2.83, -4.42, 43.79], [4.34, -8.3, 43.24], [-3.2, -4.2, 42.08], [4.34, -8.05, 41.51], [-1.69, -3.44, 41.6], [2.84, -5.71, 41.23], [4.34, -6.5, 40.77], [-1.69, -2.12, 40.51], [2.84, -9.51, 39.61], [4.34, -6.69, 39.01], [2.81, -6.8, 38.09], [2.82, -9.73, 37.9], [-1.69, -3.18, 37.46], [2.79, -5.47, 36.96], [2.78, -8.2, 37.11], [-1.71, -11.97, 36.65], [-0.19, -10.92, 54.32], [1.32, -7.52, 54.81], [1.32, -10.36, 54.87], [-0.19, -5.23, 54.04], [1.32, -6.17, 53.89], [1.32, -8.87, 53.94], [-0.19, -9.45, 52.98], [1.32, -6.63, 52.2], [-0.19, -6.71, 51.35], [-0.19, -9.67, 51.19], [1.32, -10.48, 50.78], [-0.19, -5.39, 50.26], [-0.19, -8.14, 50.41], [1.32, -4.63, 49.86], [-0.19, -7.87, 48.7], [1.32, -11.75, 48.15], [1.32, -7.12, 48.2], [-0.19, -9.4, 47.93], [1.32, -10.17, 47.47], [1.32, -5.79, 47.11], [-0.19, -5.85, 46.19], [1.32, -10.32, 45.74], [-0.19, -10.38, 44.82], [-0.19, -5.99, 44.46], [1.32, -6.76, 44.0], [-0.19, -9.04, 43.73], [-0.19, -4.42, 43.79], [1.32, -8.3, 43.24], [-0.19, -11.53, 42.08], [1.34, -8.06, 41.54], [1.33, -10.77, 41.62], [-0.18, -5.72, 41.26], [1.33, -6.51, 40.81], [1.34, -9.44, 40.54], [-0.17, -9.5, 39.67], [1.35, -6.79, 39.09], [-0.2, -6.89, 38.23], [-0.2, -9.78, 37.97], [1.32, -10.55, 37.53], [-0.18, -5.5, 37.27], [-0.32, -8.26, 37.2], [1.24, -4.7, 36.67], [-0.19, -3.59, 54.32], [-4.71, -7.52, 54.81], [1.32, -3.03, 54.87], [-0.19, -12.56, 54.04], [-4.71, -6.17, 53.89], [-4.71, -8.87, 53.94], [-0.19, -2.13, 52.98], [-4.71, -6.63, 52.2], [-0.19, -14.03, 51.35], [-0.19, -2.34, 51.19], [1.32, -3.16, 50.78], [-0.19, -12.72, 50.26], [-0.19, -0.81, 50.41], [1.32, -11.96, 49.86], [-0.19, -0.54, 48.7], [1.32, -4.42, 48.15], [-4.71, -7.12, 48.2], [-0.19, -2.08, 47.93], [1.32, -2.85, 47.47], [-4.71, -5.79, 47.11], [-0.19, -13.17, 46.19], [1.32, -3.0, 45.74], [-0.19, -3.05, 44.82], [-0.19, -13.32, 44.46], [-4.71, -6.76, 44.0], [-0.19, -1.71, 43.73], [-0.19, -11.74, 43.79], [-4.71, -8.3, 43.24], [-0.19, -4.2, 42.08], [-4.73, -8.05, 41.53], [1.32, -3.44, 41.62], [-0.19, -13.03, 41.22], [-4.71, -6.5, 40.79], [1.31, -2.11, 40.53], [-0.19, -2.16, 39.59], [-4.71, -6.68, 39.04], [-0.17, -14.09, 38.07], [-0.17, -2.37, 37.88], [1.33, -3.19, 37.48], [-0.17, -12.77, 36.94], [-0.12, -0.84, 37.09], [1.37, -11.98, 36.59], [2.83, -3.59, 54.32], [-1.7, -7.52, 54.81], [-1.7, -10.36, 54.87], [-3.2, -5.23, 54.04], [-1.7, -6.17, 53.89], [-1.7, -8.87, 53.94], [-3.2, -9.45, 52.98], [-1.7, -6.63, 52.2], [-3.2, -6.71, 51.35], [-3.2, -9.67, 51.19], [-1.7, -10.48, 50.78], [-3.2, -5.39, 50.26], [-3.2, -8.14, 50.41], [-1.7, -4.63, 49.86], [-3.2, -7.87, 48.7], [-1.7, -11.75, 48.15], [-1.69, -7.12, 48.2], [-3.2, -9.4, 47.93], [-1.7, -10.17, 47.47], [-1.69, -5.79, 47.11], [-3.2, -5.85, 46.19], [-1.7, -10.32, 45.74], [-3.2, -10.38, 44.82], [-3.2, -5.99, 44.46], [-1.7, -6.76, 44.0], [-3.2, -9.04, 43.73], [-3.2, -4.42, 43.79], [-1.7, -8.3, 43.24], [2.83, -4.2, 42.08], [-1.7, -8.06, 41.54], [-1.7, -10.77, 41.62], [-3.21, -5.72, 41.26], [-1.7, -6.5, 40.83], [-1.7, -9.44, 40.54], [-3.22, -9.5, 39.66], [-1.72, -6.73, 39.13], [-3.18, -6.82, 38.14], [-3.19, -9.75, 37.96], [-1.7, -10.63, 37.71], [-3.15, -5.47, 37.0], [-3.09, -8.23, 37.18], [-1.6, -4.7, 36.67]], "largest_force_eV_per_A": 0.078}, "run_times": ["structure search with the learned potential PET-MAD and D3 (258 atoms): 1,134 s on 16 vCPUs (AMD EPYC).", "r²SCAN+rVV10 potentials and edges of a bulk crystal in our DFT code, 2 runs (10 to 14 atoms): 6 to 7 s each on 16 vCPUs (AMD EPYC).", "HSE06 band edges of a bulk crystal in our DFT code, 2 runs (10 to 14 atoms): 12 to 19 s each on 16 vCPUs (AMD EPYC).", "r²SCAN+rVV10 relaxation of a slab in our DFT code, 3 runs (90 to 258 atoms): 103 to 735 s each on 16 vCPUs (AMD EPYC, Intel Xeon).", "r²SCAN+rVV10 single point of a slab in our DFT code, 3 runs (90 to 258 atoms): 41 to 419 s each on 16 vCPUs (AMD EPYC, Intel Xeon)."]}